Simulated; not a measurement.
{"material": "Pm-3m Mg₃NF₃(100) on I4/mmm Ba₂ZrO₄(001)", "family": "junctions of semiconductors and insulators", "design": {"substrate": "Ba2ZrO4", "film": "Mg3NF3", "fit": 1}, "method": "One abrupt interface between two stoichiometric slabs in vacuum, at 0 K, with the film strained to the substrate. Indices are on the axes of each space group's standard setting. Each crystal was relaxed beforehand in r²SCAN+rVV10 in VASP. The learned potential PET-MAD ranked its faces and endings, and with D3 chose the arrangement, and but for magnetic metals and some other magnets set the film's thinning and inner displacements and each slab's far face, which DFT holds as they are. r²SCAN+rVV10 in our DFT code (PAW, 480 eV, dipole correction) relaxed up to 6 Å on each side of the interface, and the same atoms of each slab alone, for up to three pairs of endings. The values are those of the pair with the highest work of separation less the cost of its two cuts, which is the potential's less what the bare slabs gain in DFT. Band edges are those of the unstrained bulk crystals in HSE06, plus any spin–orbit shift from r²SCAN in VASP, lined up by the atoms' potentials in each slab's middle, and followed to the interface along any field there.", "check_against_measurements": {"summary": "The valence offsets were compared with published measurements on 103 pairs, whatever face was measured, and the conduction offsets on 40, many of them derived from measured gaps. They were 0.91 and 0.93 eV off (root mean square). Half of the valence offsets were within 0.38 eV, but 19 missed by over 1 eV, and the worst by 3.9 eV. Sorted afterwards, those with a face that is said to be made neutral by a partly filled plane, or with a warning of a field, did no better than predicting no change, and those with a gap of over 6 eV were about 1.2 eV off. The work and the dipole are unchecked. About a fifth of the library was added after this comparison: most of its magnets, ordered alloys and semimetals, every crystal of over 24 atoms, and those with Pr, Nd or a noble gas.", "properties": {"valence offset": {"bar": "missed, with a mean error in a change of 0.92 eV, against a bar of 0.35 and 1.76 for predicting no change", "least_change_taken_as_resolved": "0.95 eV"}, "conduction offset": {"bar": "missed, with a mean error in a change of 0.70 eV, against a bar of 0.35 and 1.42 for predicting no change", "least_change_taken_as_resolved": "0.95 eV"}}}, "known_limit": "Our DFT code often warns that a k-mesh, which is shifted off Γ, lacks the crystal's symmetry. For 107 bulk crystals with that warning, the HSE06 gaps were within 0.1 eV of VASP's. Its effect on the slabs is untested.", "warnings": ["Nothing tests how far the two crystals would react in time, or whether this interface could be grown. Other faces, endings or oxygen contents can give very different values."], "substrate": {"formula": "Ba2ZrO4", "space_group": "I4/mmm", "lattice_lengths_A": [4.182, 4.182, 13.431], "face": "(001)", "cells_in_the_ending": 1, "outer_planes_before_relaxing": "BaO, ZrO₂ at 2.1 Å", "on_the_relaxed_bare_face": "each element's outermost atom lies at a depth of 0.0 Å for O, 0.1 Å for Ba and 2.1 Å for Zr", "hse06_gap_eV": 4.61, "r2scan_rvv10_gap_without_spin_orbit_coupling_eV": 3.61, "spin_orbit_coupling_included": true, "bare_ionisation_energy_eV": 4.77, "bare_electron_affinity_eV": 0.16}, "film": {"formula": "Mg3NF3", "space_group": "Pm-3m", "lattice_lengths_A": [4.181, 4.181, 4.181], "face": "(100)", "cells_in_the_ending": 1, "outer_planes_before_relaxing": "MgF₂, Mg₂NF at 2.1 Å", "on_the_relaxed_bare_face": "each element's outermost atom lies at a depth of 0.0 Å for F, 0.1 Å for Mg and 2.1 Å for N", "note": "The lattice lengths are the unstrained crystal's, and the bare levels the strained film's.", "hse06_gap_eV": 5.48, "r2scan_rvv10_gap_without_spin_orbit_coupling_eV": 4.52, "spin_orbit_coupling_included": false, "bare_ionisation_energy_eV": 5.32, "bare_electron_affinity_eV": -0.16}, "fit": "1 cell of Mg₃NF₃(100) on 1 of Ba₂ZrO₄(001), with [001] along [010], in 17.5 Å² and 56 atoms; the film is strained by +0.0% and +0.0% in the plane and +0.2% along its normal", "values": {"valence_offset_eV": 0.04, "conduction_offset_eV": 0.92, "work_of_separation_J_per_m2": 2.2, "shortest_distance_across_A": 1.96, "interface_dipole_eV": 0.6, "alignment": "between types I and II, as the two valence edges are nearly level"}, "standard_errors": {}, "definitions": {"valence_offset_eV": "The film's valence edge less the substrate's.", "conduction_offset_eV": "The film's conduction edge less the substrate's.", "work_of_separation_J_per_m2": "The energy to part the interface into two relaxed slabs, with the film still strained.", "shortest_distance_across_A": "The shortest distance between an atom of the substrate and one of the film.", "interface_dipole_eV": "How far joining raises the film's levels against the substrate's, from where a common vacuum level puts them."}, "search": ["the learned potential PET-MAD, with D3's dispersion, relaxed 32 placings of 2 pairs of endings, and has a work of separation of 2.26 J/m² for this one", "Ba₂ZrO₄ ends, before relaxing and in one cell of its face, in BaO, ZrO₂ at 2.1 Å", "Mg₃NF₃ ends, before relaxing and in one cell of its face, in MgF₂, Mg₂NF at 2.1 Å"], "other_endings": ["in the same DFT with Mg₃NF₃ ending in Mg₂NF, MgF₂ at 2.1 Å, which ranks 1.18 J/m² behind: valence offset +1.22 eV, conduction offset +2.09 eV, dipole +2.50 eV and work of separation 1.03 J/m², with a bare ionisation energy of 6.05 eV for Mg₃NF₃ and Mg–O nearest across (its joined cell's furthest atom, of Mg, moved 0.74 Å)"], "bonding": "shortest distance across 1.96 Å (Mg–O, the film's atom first); contacts within 1.17 times their covalent radii and 0.7 Å of both atoms' shortest: Mg–O 5.7 per nm² at 1.96 Å, F–Ba 22.9 per nm² at 2.91–2.92 Å", "structure": {"cell_A": [[4.182, 0.0, 0.0], [0.0, 4.182, 0.0], [0.0, 0.0, 51.84]], "symbols": "O Ba Zr O O Ba O O Ba Zr O O Ba O O Ba Zr O O Ba O Mg Mg N F Mg F F Mg Mg N F Mg F F Mg Mg N F Mg F F Mg Mg N F Mg F F Mg Mg N F Mg F F", "substrate_atoms": 21, "positions_from_the_learned_potential_A": [[4.17, 0.0, 6.58], [2.09, 2.09, 6.7], [4.18, 0.0, 8.64], [2.09, 4.18, 8.65], [4.18, 2.09, 8.65], [2.09, 2.09, 10.65], [4.18, 0.01, 10.79], [2.09, 2.09, 13.26], [0.0, 0.0, 13.39], [2.09, 2.09, 15.37], [0.0, 2.09, 15.37], [2.09, 0.0, 15.37], [0.0, 0.0, 17.36], [2.09, 2.09, 17.49], [0.01, 0.0, 19.96], [2.09, 2.09, 20.1], [0.0, 0.0, 22.08], [2.1, 4.18, 22.09], [0.01, 2.09, 22.09], [2.09, 2.09, 24.11], [0.01, 0.0, 24.16], [0.01, 2.1, 45.05], [2.1, 0.01, 45.05], [0.01, 0.01, 45.01], [2.1, 2.1, 45.26], [0.01, 0.01, 42.92], [2.1, 0.01, 42.91], [0.01, 2.1, 42.91], [0.01, 2.1, 40.82], [2.1, 0.01, 40.82], [0.01, 0.01, 40.81], [2.1, 2.1, 40.81], [0.01, 0.01, 38.72], [2.1, 0.01, 38.72], [0.01, 2.1, 38.72], [0.01, 2.1, 36.62], [2.1, 0.01, 36.62], [0.01, 0.01, 36.62], [2.1, 2.1, 36.62], [0.01, 0.01, 34.53], [2.1, 0.01, 34.53], [0.01, 2.1, 34.53], [0.01, 2.1, 32.43], [2.1, 0.01, 32.43], [0.01, 0.01, 32.43], [2.1, 2.1, 32.43], [0.01, 0.01, 30.33], [2.1, 0.01, 30.33], [0.01, 2.1, 30.33], [0.01, 2.1, 28.24], [2.1, 0.01, 28.24], [0.01, 0.01, 28.24], [2.1, 2.1, 28.23], [0.01, 0.01, 26.12], [2.1, 0.01, 26.15], [0.01, 2.1, 26.16]], "relaxed_positions_A": [[4.17, 0.0, 6.58], [2.09, 2.09, 6.7], [4.18, 0.0, 8.64], [2.09, 4.18, 8.65], [4.18, 2.09, 8.65], [2.09, 2.09, 10.65], [4.18, 0.01, 10.79], [2.09, 2.09, 13.26], [0.0, 0.0, 13.39], [2.09, 2.09, 15.37], [0.0, 2.09, 15.37], [2.09, 0.0, 15.37], [0.0, 0.0, 17.36], [2.09, 2.09, 17.49], [0.01, 0.0, 19.97], [2.09, 2.09, 20.11], [0.0, 0.0, 22.08], [2.1, 4.18, 22.09], [0.01, 2.09, 22.09], [2.1, 2.1, 24.12], [0.01, 0.0, 24.17], [0.0, 2.1, 45.06], [2.1, 0.01, 45.06], [0.0, 0.01, 45.02], [2.1, 2.1, 45.27], [0.01, 0.01, 42.93], [2.1, 0.01, 42.93], [0.0, 2.1, 42.93], [0.01, 2.1, 40.83], [2.1, 0.01, 40.83], [0.01, 0.01, 40.82], [2.1, 2.1, 40.82], [0.01, 0.01, 38.73], [2.1, 0.01, 38.73], [0.01, 2.1, 38.73], [0.01, 2.1, 36.63], [2.1, 0.01, 36.63], [0.01, 0.01, 36.63], [2.1, 2.1, 36.63], [0.01, 0.01, 34.54], [2.1, 0.01, 34.54], [0.01, 2.1, 34.54], [0.01, 2.1, 32.44], [2.1, 0.01, 32.44], [0.01, 0.01, 32.44], [2.1, 2.1, 32.44], [0.01, 0.01, 30.34], [2.1, 0.01, 30.34], [0.01, 2.1, 30.34], [0.01, 2.1, 28.24], [2.1, 0.01, 28.24], [0.01, 0.01, 28.24], [2.1, 2.1, 28.22], [0.01, 0.01, 26.12], [2.1, 0.01, 26.15], [0.01, 2.1, 26.16]], "largest_force_eV_per_A": 0.056}, "run_times": ["structure search with the learned potential PET-MAD and D3 (56 atoms): 214 s on 16 vCPUs (AMD EPYC).", "r²SCAN+rVV10 potentials and edges of a bulk crystal in our DFT code, 2 runs (7 atoms): 8 to 17 s each on 16 vCPUs (AMD EPYC, Intel Xeon).", "HSE06 band edges of a bulk crystal in our DFT code, 2 runs (7 atoms): 4 to 9 s each on 16 vCPUs (AMD EPYC, Intel Xeon).", "r²SCAN+rVV10 relaxation of a slab in our DFT code, 5 runs (21 to 56 atoms): 22 to 178 s each on 16 vCPUs (Intel Xeon).", "r²SCAN+rVV10 single point of a slab in our DFT code, 5 runs (21 to 56 atoms): 21 to 78 s each on 16 vCPUs (Intel Xeon)."]}